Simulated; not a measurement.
{"material": "amorphous Si₁₃Ga₈Se₅₀.₆Te₂₈.₄", "family": "chalcogenide glasses", "design": {"Ge": 0, "As": 0, "Sb": 0, "Si": 13, "Ga": 8, "chalcogens": {"Se": 64, "Te": 36}}, "nominal_atomic_percent": {"Si": 13, "Ga": 8, "Se": 50.56, "Te": 28.44}, "method": "One small cell of this glass, which a learned potential quenched from the melt. r²SCAN-D3 in the DFT code relaxed the atoms without spin, in a cell whose volume the potential had set, and HSE06 was run on the result. A gap lies between a cell's highest filled and lowest empty levels at Γ. The gap without tail states leaves about four orbitals per hundred atoms out of each band. The formation energy is from the elements' crystals, with no correction. The quench is many orders of magnitude faster than any real melt's, and the glass has no hydrogen or pores, so a deposited film may be denser or lighter. This composition may crystallise or unmix when it is really melted. In tests r²SCAN-D3 lowered the potential's resting cells by 20 to 75 meV/atom, so the potential's structures are approximate.", "check_against_measurements": "None of these values has been checked against measurements.", "atoms_in_the_cell": {"Ga": 6, "Se": 39, "Si": 10, "Te": 22}, "shows_crystalline_order": false, "formation_energy_ev_per_atom": -0.207, "r2scan_gap_ev": 0.116, "r2scan_gap_without_tail_states_ev": 1.365, "hse06_gap_ev": 0.206, "hse06_gap_without_tail_states_ev": 1.787, "relaxation": {"converged": true, "steps": 28, "energy_change_ev": -3.142, "largest_force_left_ev_per_angstrom": 0.034}, "structure_from_the_learned_potential": {"cubic_cell_side_angstrom": 13.589, "positions_angstrom": {"Ga": [[8.897, 4.576, 8.217], [6.426, 6.576, 10.106], [0.903, 7.808, 4.613], [3.714, 5.382, 12.327], [9.308, 13.367, 11.726], [9.874, 10.282, 6.566]], "Se": [[3.143, 10.822, 1.406], [13.494, 7.98, 9.367], [6.113, 4.988, 5.087], [12.615, 2.378, 7.918], [12.518, 1.027, 13.464], [11.737, 6.513, 1.115], [8.397, 7.986, 0.04], [9.573, 7.473, 3.685], [1.798, 7.969, 6.838], [3.016, 3.745, 2.425], [8.793, 2.046, 12.346], [13.029, 5.883, 4.542], [10.177, 11.852, 13.387], [10.678, 0.475, 9.849], [9.512, 1.243, 2.128], [7.168, 12.447, 10.939], [10.521, 4.368, 9.991], [11.986, 12.564, 3.076], [10.003, 0.758, 5.914], [7.229, 12.663, 7.538], [10.634, 7.969, 6.81], [3.944, 6.082, 9.919], [10.071, 4.598, 6.089], [7.738, 2.525, 8.7], [7.533, 6.539, 8.038], [3.04, 7.401, 3.536], [8.273, 4.773, 1.448], [12.413, 2.596, 4.143], [7.26, 4.933, 11.602], [1.464, 12.988, 6.789], [12.921, 9.268, 3.535], [1.39, 5.953, 12.781], [11.955, 11.112, 7.528], [4.023, 5.005, 6.219], [3.35, 11.772, 7.498], [4.968, 6.546, 0.452], [8.824, 10.655, 4.458], [8.227, 10.681, 8.322], [0.397, 3.819, 13.164]], "Si": [[7.126, 6.076, 13.541], [2.148, 2.753, 0.568], [3.625, 7.216, 5.72], [11.68, 9.069, 8.471], [9.504, 6.686, 1.558], [11.811, 7.304, 3.27], [11.07, 13.43, 1.156], [11.245, 2.68, 6.108], [10.961, 0.868, 3.85], [9.459, 2.367, 10.186]], "Te": [[6.116, 8.998, 11.048], [0.904, 0.704, 10.241], [0.439, 10.843, 12.228], [2.484, 1.317, 5.468], [5.632, 8.595, 6.393], [5.37, 9.749, 2.04], [1.228, 0.504, 1.209], [6.385, 2.501, 4.604], [3.225, 13.27, 3.361], [1.027, 3.893, 7.357], [10.075, 9.095, 10.454], [2.523, 2.814, 9.553], [1.873, 8.996, 0.082], [5.671, 12.993, 12.905], [12.154, 7.635, 11.581], [4.189, 10.789, 5.27], [4.048, 2.744, 12.451], [7.203, 12.535, 4.949], [2.516, 12.198, 11.031], [5.288, 2.568, 2.054], [3.529, 8.694, 10.226], [6.918, 11.968, 1.573]]}}, "structure_relaxed_by_dft": {"cubic_cell_side_angstrom": 13.589, "positions_angstrom": {"Ga": [[8.971, 4.573, 8.174], [6.488, 6.685, 10.305], [1.221, 7.633, 4.513], [3.709, 5.358, 12.415], [9.187, 13.457, 11.584], [10.047, 10.203, 6.844]], "Se": [[3.121, 10.816, 1.761], [0.135, 7.922, 9.488], [6.272, 4.682, 5.816], [12.658, 2.047, 7.278], [12.373, 1.165, 13.321], [11.639, 6.312, 1.136], [8.271, 8.101, 0.314], [9.926, 7.683, 3.767], [2.011, 8.294, 6.712], [2.71, 3.673, 2.474], [9.085, 2.13, 12.377], [13.278, 5.782, 4.475], [10.133, 11.782, 13.107], [10.566, 0.377, 9.674], [9.238, 0.983, 1.922], [6.988, 12.579, 11.152], [10.788, 4.265, 9.752], [11.893, 12.507, 2.803], [9.965, 0.673, 5.688], [7.454, 12.464, 7.949], [10.949, 7.956, 6.882], [3.943, 6.212, 10.116], [9.825, 4.566, 5.897], [7.725, 2.618, 8.79], [7.748, 6.697, 8.294], [3.443, 7.15, 3.651], [8.132, 4.956, 1.771], [11.996, 2.712, 3.632], [7.344, 5.005, 11.747], [1.802, 12.733, 6.335], [13.422, 9.109, 3.24], [1.478, 6.048, 13.107], [12.075, 11.169, 7.824], [4.122, 5.13, 6.774], [3.921, 12.355, 7.278], [4.89, 6.5, 0.539], [8.94, 10.701, 4.707], [8.21, 10.301, 8.438], [0.284, 3.987, 13.322]], "Si": [[7.068, 6.125, 0.088], [2.01, 2.725, 0.499], [3.841, 7.245, 5.872], [11.89, 9.051, 8.604], [9.482, 6.781, 1.729], [12.127, 7.249, 3.204], [10.929, 13.383, 0.911], [11.076, 2.731, 5.723], [10.798, 0.774, 3.58], [9.555, 2.399, 10.157]], "Te": [[6.117, 9.095, 11.247], [0.591, 1.106, 10.23], [12.853, 11.568, 11.721], [2.078, 1.044, 4.676], [5.964, 8.471, 6.558], [5.342, 9.685, 2.306], [1.035, 0.436, 0.979], [5.886, 2.402, 4.804], [3.688, 13.234, 2.471], [1.246, 3.217, 6.623], [10.292, 8.915, 10.616], [2.515, 2.727, 9.199], [13.485, 9.55, 13.363], [6.012, 13.316, 13.383], [12.419, 7.447, 11.651], [4.661, 10.701, 5.326], [3.894, 2.732, 12.396], [7.151, 12.347, 5.318], [1.917, 12.394, 10.96], [5.18, 2.907, 2.239], [3.443, 8.645, 10.771], [7.138, 11.787, 1.802]]}}, "run_times": ["a learned potential's quench at 0.5 K/ps in LAMMPS, 4 melts to a run, 4 runs (400 to 401 atoms): 8,144 to 8,285 s each on 4 vCPUs (AMD EPYC).", "a learned potential's quench of 6 small cells in LAMMPS (77 atoms): 256 s on 4 vCPUs (AMD EPYC).", "r²SCAN-D3 relaxation, 6 runs (77 atoms): 196 to 443 s each on 16 vCPUs (AMD EPYC).", "r²SCAN-D3 single point, 6 runs (77 atoms): 10 to 34 s each on 16 vCPUs (AMD EPYC, Intel Xeon).", "HSE06 single point, 6 runs (77 atoms): 30 to 48 s each on 16 vCPUs (AMD EPYC)."]}